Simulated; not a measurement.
{"material": "amorphous Mg₅₃Si₄₇ oxynitride with 5% N", "family": "silicate, aluminate and oxynitride glasses", "design": {"Al": 0, "Mg": 53, "Sr": 0, "La": 0, "Y": 0, "Sc": 0, "Ta": 0, "Ti": 0, "nitrogen": 5}, "nominal_atomic_percent": {"Mg": 21.77, "Si": 19.31, "O": 55.97, "N": 2.95}, "method": "One small cell of this glass, which a learned potential quenched from the melt. r²SCAN in the DFT code relaxed the atoms without spin, in a cell whose volume the potential had set, and HSE06 was run on the result. A gap lies between a cell's highest filled and lowest empty levels at Γ, so tail and defect states count. The formation energy is from the elements' crystals and O₂ and N₂ molecules, with no correction. The quench is many orders of magnitude faster than any real melt's, and the glass has no hydrogen or pores, so a deposited film may be denser or lighter. This composition may crystallise, unmix or lose nitrogen when it is really melted.", "check_against_measurements": "None of these values has been checked against measurements.", "atoms_in_the_cell": {"Mg": 17, "N": 2, "O": 44, "Si": 15}, "shows_crystalline_order": false, "formation_energy_ev_per_atom": -2.837, "r2scan_gap_ev": 3.669, "hse06_gap_ev": 4.624, "relaxation": {"converged": true, "steps": 6, "energy_change_ev": -0.08, "largest_force_left_ev_per_angstrom": 0.025}, "structure_from_the_learned_potential": {"cubic_cell_side_angstrom": 9.874, "positions_angstrom": {"Mg": [[4.175, 1.771, 9.035], [1.069, 7.917, 3.983], [9.308, 2.437, 0.699], [6.964, 5.369, 1.584], [9.135, 8.824, 1.688], [2.213, 4.313, 9.316], [1.237, 5.064, 2.186], [5.341, 5.535, 8.986], [4.958, 6.856, 5.852], [4.435, 3.648, 6.378], [3.003, 9.476, 1.722], [9.255, 5.467, 9.452], [9.221, 4.034, 6.564], [7.019, 1.283, 1.958], [4.699, 7.163, 2.09], [6.846, 2.176, 5.522], [7.21, 0.34, 8.399]], "N": [[6.899, 3.347, 2.556], [5.096, 8.85, 5.645]], "O": [[7.481, 3.225, 7.291], [0.488, 1.127, 9.461], [3.124, 7.692, 0.986], [5.177, 5.344, 2.596], [2.913, 9.739, 6.918], [2.547, 2.624, 8.311], [0.337, 2.036, 6.882], [4.333, 8.91, 2.992], [7.955, 5.6, 3.514], [9.12, 1.058, 2.201], [7.365, 9.343, 0.716], [1.201, 9.307, 2.551], [5.202, 0.251, 8.221], [6.071, 6.19, 7.285], [8.493, 7.005, 0.753], [1.795, 1.902, 2.972], [9.071, 7.955, 3.473], [5.924, 6.964, 0.478], [6.443, 0.59, 3.723], [0.268, 3.636, 9.001], [1.868, 7.492, 5.835], [5.733, 3.905, 4.935], [6.408, 7.718, 3.601], [8.778, 5.821, 7.609], [1.728, 6.042, 3.82], [1.093, 4.824, 6.194], [4.792, 1.708, 6.178], [7.501, 8.059, 8.344], [0.211, 0.605, 4.682], [9.454, 3.972, 2.157], [1.86, 7.901, 8.512], [3.611, 5.459, 5.789], [4.172, 2.922, 3.102], [7.273, 4.668, 9.63], [3.434, 5.81, 8.983], [5.225, 3.471, 8.609], [7.362, 2.006, 9.675], [7.844, 7.275, 5.695], [0.333, 9.255, 6.913], [3.589, 1.362, 1.036], [8.608, 3.268, 4.761], [2.459, 3.792, 1.304], [7.961, 0.674, 6.497], [1.192, 5.977, 0.344]], "Si": [[7.86, 7.131, 4.092], [7.246, 7.84, 0.114], [8.297, 3.931, 3.342], [0.964, 2.22, 8.399], [9.531, 0.686, 6.217], [5.549, 9.166, 4.051], [7.581, 6.791, 7.227], [6.884, 3.313, 8.772], [2.06, 5.798, 5.433], [1.789, 8.605, 7.082], [0.57, 0.854, 3.132], [3.033, 2.507, 2.06], [4.552, 0.18, 6.693], [5.466, 3.905, 3.336], [2.432, 6.903, 9.656]]}}, "structure_relaxed_by_dft": {"cubic_cell_side_angstrom": 9.874, "positions_angstrom": {"Mg": [[4.167, 1.774, 9.03], [1.049, 7.957, 4.016], [9.29, 2.441, 0.684], [6.931, 5.342, 1.567], [9.143, 8.837, 1.686], [2.211, 4.306, 9.334], [1.26, 5.052, 2.207], [5.336, 5.524, 8.973], [4.939, 6.844, 5.883], [4.406, 3.617, 6.325], [3.018, 9.471, 1.71], [9.26, 5.476, 9.457], [9.211, 4.037, 6.561], [7.033, 1.28, 2.01], [4.725, 7.164, 2.104], [6.85, 2.19, 5.512], [7.199, 0.334, 8.375]], "N": [[6.908, 3.346, 2.538], [5.104, 8.844, 5.66]], "O": [[7.483, 3.24, 7.285], [0.513, 1.135, 9.489], [3.15, 7.693, 0.968], [5.156, 5.322, 2.595], [2.923, 9.736, 6.972], [2.54, 2.631, 8.321], [0.342, 2.033, 6.9], [4.328, 8.911, 3.002], [7.943, 5.605, 3.481], [9.119, 1.066, 2.213], [7.356, 9.334, 0.717], [1.205, 9.316, 2.55], [5.201, 0.258, 8.224], [6.075, 6.176, 7.287], [8.52, 7.032, 0.73], [1.773, 1.93, 2.953], [9.059, 7.965, 3.474], [5.948, 6.944, 0.481], [6.429, 0.599, 3.752], [0.268, 3.638, 9.009], [1.883, 7.507, 5.851], [5.738, 3.897, 4.923], [6.398, 7.718, 3.574], [8.781, 5.839, 7.62], [1.726, 6.088, 3.817], [1.051, 4.848, 6.147], [4.787, 1.698, 6.167], [7.478, 8.067, 8.335], [0.226, 0.59, 4.685], [9.467, 3.981, 2.146], [1.835, 7.891, 8.532], [3.589, 5.45, 5.768], [4.2, 2.871, 3.103], [7.289, 4.659, 9.625], [3.425, 5.806, 8.966], [5.236, 3.461, 8.639], [7.382, 1.999, 9.659], [7.83, 7.246, 5.684], [0.321, 9.256, 6.931], [3.563, 1.356, 1.025], [8.612, 3.278, 4.752], [2.499, 3.811, 1.319], [7.964, 0.684, 6.487], [1.21, 5.967, 0.363]], "Si": [[7.843, 7.126, 4.077], [7.254, 7.84, 0.105], [8.305, 3.928, 3.328], [0.963, 2.222, 8.417], [9.536, 0.692, 6.225], [5.548, 9.164, 4.065], [7.578, 6.787, 7.222], [6.894, 3.306, 8.768], [2.043, 5.812, 5.425], [1.785, 8.605, 7.098], [0.575, 0.868, 3.131], [3.04, 2.503, 2.058], [4.555, 0.18, 6.697], [5.469, 3.885, 3.332], [2.438, 6.894, 9.656]]}}, "run_times": ["a learned potential's quench at 7 K/ps in LAMMPS, 4 melts to a run, 4 runs (399 to 402 atoms): 3,713 to 4,321 s each on 4 vCPUs (AMD EPYC).", "a learned potential's quench of 6 small cells in LAMMPS (78 atoms): 235 s on 4 vCPUs (AMD EPYC).", "r²SCAN relaxation, 6 runs (78 to 80 atoms): 22 to 60 s each on 16 vCPUs (AMD EPYC, Intel Xeon).", "r²SCAN single point, 6 runs (78 to 80 atoms): 6 to 27 s each on 16 vCPUs (AMD EPYC, Intel Xeon).", "HSE06 single point, 6 runs (78 to 80 atoms): 14 to 36 s each on 16 vCPUs (AMD EPYC, Intel Xeon)."]}